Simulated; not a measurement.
{"what": "the Ge 2p XPS line, atom by atom", "series": ["the Ge 2p line in this stack, by the atom's bonds and depth, with typical atoms of the commonest and the most unlike bondings", "the core lines of Si₀.₇₅Ge₀.₂₅ on Si(001) and of stacks of the same bonding, by the lattice in the plane"], "stack": "Si on Si₀.₇₅Ge₀.₂₅(001)", "model": "The clean cell has 240 atoms and is 12.3 × 12.3 Å in the plane. It repeats 16 Å of Si₀.₇₅Ge₀.₂₅ and 16 Å of Si, with no vacuum. The cell is a coherent (001) superlattice of 16 Å of Si₀.₇₅Ge₀.₂₅ and 16 Å of Si, with Si₀.₇₅Ge₀.₂₅'s r²SCAN lattice constant in the plane (a = 5.495 Å). The Si is stretched by 0.9%. The alloy is quasi-random, with nearly its mean composition in each plane, and its band edges are those of a small cell that was chosen to match larger random ones'. It was built from the ideal lattices, and r²SCAN relaxed its atoms and, with the alloy ordered, its period.", "method": "XPS binding energies by ΔSCF in VASP 6.6.1, with plane waves to 420 eV and PAW potentials, in the screened hybrid HSE06, the meta-GGA r²SCAN and the GGA PBEsol, each self-consistent. A binding energy is the total energy with one core electron taken from one atom, less the ground state's, with the atoms held. The valence electrons relax about the hole. The hole is spherical and has no spin, and the other core electrons are frozen, so there are no multiplets, spin–orbit splittings, satellites or widths. The structures were relaxed beforehand in our DFT code's HSE06. The runs have the one k-point (¼, ¼, ¼). The electron leaves the cell, and the hole's periodic images are removed by this study's own solution of Komsa and Pasquarello's model, with the layers' calculated optical permittivities. That leaves a lone hole at its nearest interface, with the thick layer on each side going on for ever, and with any layer of under 8.5 Å between them as it is. No layer has free carriers. The PAW files are Ge_d_GW and Si_GW. VASP's warning from BRMIX comes once, as a charged cell's run starts from neutral atoms' densities, and is harmless there. Where mixing didn't settle, a run went on by direct minimisation, and any error from FEXCP is that first try's.", "known_errors": "Against measurements, this study's HSE06 values (r²SCAN's at metals) were off on average by 0.32 eV (28.4%) in 55 shifts of atoms at interfaces or defects (with the right sign in 50 of the 51 of 0.3 eV or more), 0.33 eV (12.1%) in 16 shifts between layers (with the right sign in 16 of the 16 of 0.3 eV or more) and 0.42 eV (42% of a typical shift of 1 eV) in 38 lines counted from another element's or from a metal's Fermi level. Our marks are 25% with nine right signs in ten for each of the first two groups, and 0.5 eV for the third. By those, the first misses. Without GeO₂'s values, whose miss led us to change Ge's PAW file, the first group was 0.29 eV (26.6%) off, and the first misses. 49 more measured values have no calculated one. A measured peak's assignment to a bonding is itself often inferred, and some were measured on another shell, as Ga's and Ge's 3d. Of the shifts in the first two groups, Ge's 5 were 0.70 eV (39%) off, too small. As a test of the frozen core, HSE06's shifts between gas molecules were set against all-electron ΔSCF in PySCF: Ge 2p was, on average over 4 shifts, 0.04 eV (1%) too large. In r²SCAN, a cell of twice the area moved six shifts in three clean stacks by up to 0.04 eV (4% of a shift of 1 eV), and a 4 × 4 mesh of k-points by up to 0.01. A shift between two layers includes this model's interface dipole. Its error can only be judged from the band offsets, which have the functional's own error too.", "conventions": "A shift is positive where the binding energy is higher, and counts from a layer's mean line in the clean stack: Ge 2p from that of the Si₀.₇₅Ge₀.₂₅. A mean line is that of the layer's regular inner atoms, with their mean initial state and the mean screening of up to three of them. A shift's initial-state part is that of the core's Kohn–Sham level in the ground state, and its final-state part is the rest, which comes from how the hole is screened. Each binding energy is calculated as a difference from the same line in a gas. A shift uses no measured value. The valence edge of Si₀.₇₅Ge₀.₂₅ is its bulk's, at the layer's middle in the clean stack, in each functional's own bands, and a crystal's includes spin–orbit coupling. Its distance from this cell's last filled level is our DFT code's, with r²SCAN's for PBEsol. A measurement from the Fermi level is higher by that level's height over the edge. An IAO charge is an atom's charge in our DFT code's intrinsic atomic orbitals, in HSE06, without the hole. Atoms keep their numbers in the clean stack. A depth counts from the plane that divides two layers, which an interface's own atoms can lie on either side of. Interface 1 is the (001) interface of Si₀.₇₅Ge₀.₂₅ under Si. Interface 2 is the (001) interface of Si under Si₀.₇₅Ge₀.₂₅.", "mean_lines": [{"line": "Ge 2p", "layer": "Si₀.₇₅Ge₀.₂₅", "inner_atoms": 20, "of_which_a_hole_counts_in_the_mean": 1, "shift_eV": "the zero", "Ge 2p binding energy from the valence edge of Si₀.₇₅Ge₀.₂₅, less that of gaseous GeH₄ from the vacuum, eV": {"HSE06": -8.0, "r²SCAN": -7.86, "PBEsol": -7.61}, "standard_deviation_of_their_initial_state_shifts_in_PBEsol_eV": 0.01, "slope_of_the_layer's_initial_state_shifts_along_z_in_PBEsol_eV_per_nm": 0.0, "part of the line that is screening by the other layers, in the continuum model, eV": 0.0}], "atoms_with_a_hole": [{"atom": "Ge111", "place": "0.7 Å into the Si₀.₇₅Ge₀.₂₅ from interface 1", "bonds_angstrom": {"Si109": 2.392, "Si129": 2.399, "Si101": 2.401, "Si121": 2.402}, "iao_charge": -0.09, "Ge 2p shift, eV": {"HSE06": -0.02, "r²SCAN": -0.02, "PBEsol": -0.02}, "parts_of_PBEsol's_shift_eV": {"initial_state": -0.03, "final_state": 0.01}}, {"atom": "Ge120", "place": "0.7 Å into the Si₀.₇₅Ge₀.₂₅ from interface 1", "bonds_angstrom": {"Si109": 2.39, "Si130": 2.397, "Si124": 2.402, "Ge105": 2.446}, "iao_charge": -0.07, "Ge 2p shift, eV": {"HSE06": -0.01, "r²SCAN": 0.0, "PBEsol": 0.0}, "parts_of_PBEsol's_shift_eV": {"initial_state": -0.01, "final_state": 0.01}}, {"atom": "Ge11", "place": "2.1 Å into the Si₀.₇₅Ge₀.₂₅ from interface 2", "bonds_angstrom": {"Si21": 2.392, "Si9": 2.393, "Ge5": 2.442, "Ge28": 2.445}, "iao_charge": -0.04, "Ge 2p shift, eV": {"HSE06": 0.0, "r²SCAN": 0.01, "PBEsol": 0.01}, "parts_of_PBEsol's_shift_eV": {"initial_state": 0.02, "final_state": -0.01}}, {"atom": "Ge45", "place": "6.2 Å into the Si₀.₇₅Ge₀.₂₅ from interface 2", "bonds_angstrom": {"Si35": 2.396, "Si60": 2.396, "Si36": 2.405, "Si51": 2.413}, "iao_charge": -0.09, "Ge 2p shift, eV": {"HSE06": 0.01, "r²SCAN": 0.01, "PBEsol": 0.01}, "parts_of_PBEsol's_shift_eV": {"initial_state": -0.01, "final_state": 0.02}}, {"atom": "Ge53", "place": "7.5 Å into the Si₀.₇₅Ge₀.₂₅ from interface 2", "bonds_angstrom": {"Si63": 2.384, "Si46": 2.396, "Ge70": 2.439, "Ge42": 2.445}, "iao_charge": -0.04, "Ge 2p shift, eV": {"HSE06": -0.01, "r²SCAN": -0.01, "PBEsol": 0.0}, "parts_of_PBEsol's_shift_eV": {"initial_state": 0.01, "final_state": -0.01}}, {"atom": "Ge58", "place": "7.5 Å into the Si₀.₇₅Ge₀.₂₅ from interface 2", "bonds_angstrom": {"Si63": 2.388, "Si68": 2.402, "Si43": 2.407, "Ge48": 2.45}, "iao_charge": -0.06, "Ge 2p shift, eV": {"HSE06": 0.0, "r²SCAN": 0.01, "PBEsol": 0.0}, "parts_of_PBEsol's_shift_eV": {"initial_state": 0.0, "final_state": 0.0}}], "agreement_of_the_functionals_on_those_shifts": {"margin": 0.1, "all methods": {"on_each_atom's_sign": {"agree": 0, "disagree": 0, "too_close_to_tell": 6}, "on_each_pair's_order": {"agree": 0, "disagree": 0, "too_close_to_tell": 15}}, "r²SCAN against HSE06": {"on_each_atom's_sign": {"agree": 0, "disagree": 0, "too_close_to_tell": 6}, "on_each_pair's_order": {"agree": 0, "disagree": 0, "too_close_to_tell": 15}, "mean_difference": 0.005, "mean_absolute_difference_as_percent_of_the_mean_size": null, "mean_absolute_difference_in_changes_between_atoms_as_percent_of_their_mean_size": null}, "PBEsol against HSE06": {"on_each_atom's_sign": {"agree": 0, "disagree": 0, "too_close_to_tell": 6}, "on_each_pair's_order": {"agree": 0, "disagree": 0, "too_close_to_tell": 15}, "mean_difference": 0.005, "mean_absolute_difference_as_percent_of_the_mean_size": null, "mean_absolute_difference_in_changes_between_atoms_as_percent_of_their_mean_size": null}}, "PBEsol's initial-state shifts of all the Ge atoms, with no hole": [{"layer": "Si₀.₇₅Ge₀.₂₅", "bonded_to": "two Ge and two Si", "atoms": 5, "mean_eV": 0.01, "range_eV": [0.0, 0.02]}, {"layer": "Si₀.₇₅Ge₀.₂₅", "bonded_to": "three Si and one Ge", "atoms": 14, "mean_eV": 0.0, "range_eV": [-0.01, 0.02]}, {"layer": "Si₀.₇₅Ge₀.₂₅", "bonded_to": "four Si", "atoms": 11, "mean_eV": -0.01, "range_eV": [-0.03, 0.01]}], "median minutes for one hole on 32 CPUs, with each functional starting from the last one's orbitals": {"PBEsol": 3.6, "r²SCAN": 6.5, "HSE06": 26.6}, "run_times": ["single points of the ground state in VASP, in PBEsol, then r²SCAN, then HSE06 (240 atoms): 3,382 s on 32 vCPUs (AMD EPYC).", "single points with a core hole in VASP, in PBEsol, then r²SCAN, then HSE06, 6 runs (240 atoms): 1,517 to 3,777 s each on 32 vCPUs (AMD EPYC)."]}